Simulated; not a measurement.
{"formula": "Ba9Al4", "space_group": "I4/m", "property": "a calculation that gave no result", "of": {"calculation": "small strains"}, "method": {"name": "small strains, for the crystal as relaxed in r²SCAN", "program": "The DFT code for the ground state"}, "caution": "The crystal's structure or ground state is in some doubt; see the notes after the results.", "structure": {"cell": {"a": 13.881, "c": 5.917}, "sites": [["Ba", "2a", 0, 0, 0], ["Ba", "8h", 0.1163, 0.368, 0], ["Ba", "8h", 0.3116, 0.6098, 0], ["Al", "8h", 0.1008, 0.761, 0]], "relaxed_in": "r²SCAN", "starting_structure": "a guess, made by putting other elements into another crystal's structure, and relaxing or resizing it with learned potentials"}, "ground_state": {"method": "r²SCAN", "program": "dft", "energy_above_hull_meV_per_atom": 51, "magnetic_order": "ferromagnetic", "kind_of_order_is_decided_in_this_method": false}, "notes_on_the_results": {"notes": ["A strained cell's electrons did not reach self-consistency.", "The remaining notes are on the crystal's structure and ground state.", "The magnetic order is undecided, since a rougher run with opposed spins, which are slight within the atomic spheres, ended near or below parallel spins and wasn't followed up. DFT often gives a metal weak moments that the real one lacks, so this one's may not be real."]}, "run_times": {"this_calculation": ["r²SCAN relaxation in a fixed cell for the elastic constants, 3 runs (13 atoms, 9×9×9 k-mesh, spin-polarised): from 14 min (5 steps) to 29 min (20 steps) on 16 vCPUs (AMD EPYC), summing to 64 min.", "r²SCAN relaxation in a fixed cell for the elastic constants, with its SCF unconverged, 9 runs (13 atoms, 9×9×9 k-mesh, spin-polarised): from 7.8 min to 51 min (3 steps) on 16 vCPUs (AMD EPYC), summing to 3.6 h.", "r²SCAN relaxation in a fixed cell for the elastic constants, 4 runs (13 atoms, 9×9×9 k-mesh, spin-polarised): from 9.0 min (5 steps) to 67 min (6 steps) on 16 vCPUs, summing to 1.9 h.", "r²SCAN single point for the elastic constants (13 atoms, 9×9×9 k-mesh, spin-polarised): 3.2 min on 16 vCPUs (AMD EPYC).", "Together these used 107 vCPU-hours."]}}